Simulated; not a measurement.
{"material": "Pnma SrCaSn(100) on C2/c CaAl₄O₇(100)", "family": "junctions of semiconductors and insulators", "design": {"substrate": "CaAl4O7", "film": "SrCaSn", "fit": 1}, "method": "One abrupt interface between two stoichiometric slabs in vacuum, at 0 K, with the film strained to the substrate. Indices are on the axes of each space group's standard setting. Each crystal was relaxed beforehand in r²SCAN+rVV10 in VASP. The learned potential PET-MAD ranked its faces and endings, and with D3 chose the arrangement, and but for magnetic metals and some other magnets set the film's thinning and inner displacements and each slab's far face, which DFT holds as they are. r²SCAN+rVV10 in our DFT code (PAW, 480 eV, dipole correction) relaxed up to 6 Å on each side of the interface, and the same atoms of each slab alone, for up to three pairs of endings. The values are those of the pair with the highest work of separation less the cost of its two cuts, which is the potential's less what the bare slabs gain in DFT. Band edges are those of the unstrained bulk crystals in HSE06, plus any spin–orbit shift from r²SCAN in VASP, lined up by the atoms' potentials in each slab's middle, and followed to the interface along any field there.", "check_against_measurements": {"summary": "The valence offsets were compared with published measurements on 103 pairs, whatever face was measured, and the conduction offsets on 40, many of them derived from measured gaps. They were 0.91 and 0.93 eV off (root mean square). Half of the valence offsets were within 0.38 eV, but 19 missed by over 1 eV, and the worst by 3.9 eV. Sorted afterwards, those with a face that is said to be made neutral by a partly filled plane, or with a warning of a field, did no better than predicting no change, and those with a gap of over 6 eV were about 1.2 eV off. The work and the dipole are unchecked. About a fifth of the library was added after this comparison: most of its magnets, ordered alloys and semimetals, every crystal of over 24 atoms, and those with Pr, Nd or a noble gas.", "properties": {"valence offset": {"bar": "missed, with a mean error in a change of 0.92 eV, against a bar of 0.35 and 1.76 for predicting no change", "least_change_taken_as_resolved": "0.95 eV"}, "conduction offset": {"bar": "missed, with a mean error in a change of 0.70 eV, against a bar of 0.35 and 1.42 for predicting no change", "least_change_taken_as_resolved": "0.95 eV"}}}, "warnings": ["Nothing tests how far the two crystals would react in time, or whether this interface could be grown. Other faces, endings or oxygen contents can give very different values."], "caution": "Some of these results are doubtful; see the notes after them.", "substrate": {"formula": "CaAl4O7", "space_group": "C2/c", "lattice_lengths_A": [12.825, 8.862, 5.441], "face": "(100)", "cells_in_the_ending": 1, "outer_planes_before_relaxing": "CaO, Al₂O₄ at 1.4 Å, Al₂ at 2.0 Å, O₂ at 2.4 Å (the cut goes through a plane of Ca₂O₂, and leaves it partly filled, with CaO)", "on_the_relaxed_bare_face": "each element's outermost atom lies at a depth of 0.0 Å for O, 0.4 Å for Ca and 1.1 Å for Al", "hse06_gap_eV": 5.88, "r2scan_rvv10_gap_without_spin_orbit_coupling_eV": 4.73, "spin_orbit_coupling_included": false, "bare_ionisation_energy_eV": 6.98, "bare_electron_affinity_eV": 1.11}, "film": {"formula": "SrCaSn", "space_group": "Pnma", "lattice_lengths_A": [8.417, 5.141, 9.607], "face": "(100)", "cells_in_the_ending": 1, "outer_planes_before_relaxing": "Sr, Ca at 1.1 Å, Sn₂ at 1.9 Å, Ca at 2.8 Å", "on_the_relaxed_bare_face": "each element's outermost atom lies at a depth of 0.0 Å for Sr, 0.6 Å for Ca and 1.3 Å for Sn", "note": "The lattice lengths are the unstrained crystal's, and the bare levels the strained film's.", "hse06_gap_eV": 0.62, "r2scan_rvv10_gap_without_spin_orbit_coupling_eV": 0.57, "spin_orbit_coupling_included": true, "bare_ionisation_energy_eV": 2.3, "bare_electron_affinity_eV": 1.68}, "fit": "2 cells of SrCaSn(100) on 2 of CaAl₄O₇(100), with [011] along [01-1], in 96.4 Å² and 216 atoms; the film is strained by +2.3% and −4.6% in the plane and +1.1% along its normal", "values": {"valence_offset_eV": 4.3, "conduction_offset_eV": -0.96, "work_of_separation_J_per_m2": 1.39, "shortest_distance_across_A": 2.23, "interface_dipole_eV": -0.39, "alignment": "straddling (type I), with the lower conduction edge in SrCaSn and the higher valence edge in SrCaSn"}, "standard_errors": {}, "definitions": {"valence_offset_eV": "The film's valence edge less the substrate's.", "conduction_offset_eV": "The film's conduction edge less the substrate's.", "work_of_separation_J_per_m2": "The energy to part the interface into two relaxed slabs, with the film still strained.", "shortest_distance_across_A": "The shortest distance between an atom of the substrate and one of the film.", "interface_dipole_eV": "How far joining raises the film's levels against the substrate's, from where a common vacuum level puts them."}, "search": ["the learned potential PET-MAD, with D3's dispersion, relaxed 32 placings, and has a work of separation of 1.48 J/m² for this one", "CaAl₄O₇ ends, before relaxing and in one cell of its face, in CaO, Al₂O₄ at 1.4 Å, Al₂ at 2.0 Å, O₂ at 2.4 Å (the cut goes through a plane of Ca₂O₂, and leaves it partly filled, with CaO)", "SrCaSn ends, before relaxing and in one cell of its face, in Sr, Ca at 1.1 Å, Sn₂ at 1.9 Å, Ca at 2.8 Å"], "other_endings": [], "bonding": "shortest distance across 2.23 Å (Ca–O, the film's atom first); contacts within 1.17 times their covalent radii and 0.7 Å of both atoms' shortest: Ca–O 4.1 per nm² at 2.23–2.67 Å, Sr–O 5.2 per nm² at 2.39–2.92 Å, Sn–Al 1.0 per nm² at 2.90 Å, Ca–Al 1.0 per nm² at 3.03 Å, Sn–Ca 3.1 per nm² at 3.26–3.48 Å, Ca–Ca 2.1 per nm² at 3.27–3.92 Å", "structure": {"cell_A": [[5.441, 8.862, 0.0], [-5.441, 8.862, 0.0], [0.0, 0.0, 56.0]], "symbols": "Ca O O O O O Al Al Al Al O O O O Al Al Al Al O O O O Ca Ca O O O O O O Al Al Al Al O O O O Al Al Al Al O O O O Ca Ca O O O O O O Al Al Al Al O O O O Al Al Al Al O O O O Ca O Ca O O O O O Al Al Al Al O O O O Al Al Al Al O O O O Ca Ca O O O O O O Al Al Al Al O O O O Al Al Al Al O O O O Ca Ca O O O O O O Al Al Al Al O O O O Al Al Al Al O O O O Ca O Sr Ca Sn Sn Ca Sr Sr Ca Sn Sn Ca Sr Sr Ca Sn Sn Ca Sr Sr Ca Sn Sn Ca Sr Sr Ca Sn Sn Ca Sr Sr Ca Sn Sn Ca Sr Sr Ca Sn Sn Ca Sr Sr Ca Sn Sn Ca Sr Sr Ca Sn Sn Ca Sr Sr Ca Sn Sn Ca Sr Sr Ca Sn Sn Ca Sr Sr Ca Sn Sn Ca Sr", "substrate_atoms": 144, "positions_from_the_learned_potential_A": [[-1.38, 15.4, 7.03], [3.19, 8.64, 6.61], [0.12, 13.93, 7.66], [-2.44, 13.34, 7.43], [2.23, 6.87, 8.3], [-0.46, 11.12, 7.5], [1.89, 8.49, 7.87], [-1.22, 9.63, 7.68], [1.7, 5.21, 8.29], [-0.99, 12.62, 8.09], [0.09, 8.49, 8.33], [-2.66, 9.74, 8.77], [1.53, 4.71, 9.98], [-1.19, 12.73, 9.93], [0.11, 8.08, 10.22], [-2.61, 9.66, 10.51], [-0.04, 13.76, 10.83], [-2.7, 12.71, 10.9], [-0.55, 15.41, 10.72], [-3.18, 11.1, 11.22], [1.69, 8.39, 10.91], [-0.98, 9.25, 10.94], [0.4, 1.71, 12.36], [3.12, 7.16, 12.36], [0.4, 4.14, 12.36], [-2.32, 13.58, 12.36], [-3.62, 9.33, 13.77], [4.54, 8.4, 13.77], [-1.33, 11.13, 13.82], [1.4, 6.6, 13.82], [-1.84, 12.77, 13.84], [0.88, 4.95, 13.84], [-2.01, 9.63, 14.36], [0.72, 8.1, 14.36], [2.04, 3.93, 14.73], [-0.68, 13.8, 14.73], [-2.11, 9.37, 16.13], [0.61, 8.36, 16.13], [1.93, 3.66, 16.5], [-0.79, 14.06, 16.5], [-3.68, 9.38, 17.02], [4.48, 8.34, 17.02], [1.25, 2.17, 17.04], [3.97, 6.69, 17.04], [-1.9, 12.83, 17.09], [0.82, 4.9, 17.09], [2.24, 6.14, 18.5], [-0.48, 11.59, 18.5], [2.24, 8.57, 18.5], [-0.48, 9.15, 18.5], [-1.78, 13.78, 19.92], [0.92, 3.95, 20.13], [0.52, 6.69, 20.06], [-2.23, 11.05, 19.97], [0.0, 8.33, 19.96], [-2.76, 9.41, 19.96], [-0.2, 14.07, 20.6], [-2.85, 12.55, 20.56], [3.87, 8.34, 20.85], [-4.31, 9.3, 20.9], [-0.31, 13.89, 22.41], [-2.81, 12.8, 22.33], [3.68, 8.12, 22.58], [-4.49, 9.57, 22.65], [-1.89, 13.91, 23.48], [0.99, 3.87, 23.05], [2.98, 6.72, 23.35], [0.32, 2.28, 22.96], [-0.19, 17.26, 23.37], [-2.88, 9.28, 23.25], [0.8, 6.69, 24.45], [1.54, 4.52, 24.54], [-1.38, 6.54, 7.03], [-2.25, 8.64, 6.61], [0.12, 5.06, 7.66], [-2.44, 4.48, 7.43], [-3.21, 6.87, 8.3], [-0.46, 2.26, 7.5], [-3.56, 8.49, 7.87], [4.22, 9.63, 7.68], [1.7, 14.07, 8.29], [-0.99, 3.76, 8.09], [0.09, 17.35, 8.33], [2.78, 9.74, 8.77], [1.53, 13.57, 9.98], [-1.19, 3.86, 9.93], [0.11, 16.94, 10.22], [2.83, 9.66, 10.51], [-0.04, 4.89, 10.83], [2.74, 12.71, 10.9], [-0.55, 6.55, 10.72], [2.26, 11.1, 11.22], [-3.75, 8.39, 10.91], [4.46, 9.25, 10.94], [0.4, 10.57, 12.36], [-2.32, 7.16, 12.36], [0.4, 13.0, 12.36], [-2.32, 4.72, 12.36], [1.82, 9.33, 13.77], [-0.9, 8.4, 13.77], [-1.33, 2.26, 13.82], [-4.05, 6.6, 13.82], [-1.84, 3.91, 13.84], [0.88, 13.82, 13.84], [3.44, 9.63, 14.36], [-4.73, 8.1, 14.36], [2.04, 12.79, 14.73], [-0.68, 4.94, 14.73], [3.33, 9.37, 16.13], [-4.83, 8.36, 16.13], [1.93, 12.53, 16.5], [-0.79, 5.2, 16.5], [1.76, 9.38, 17.02], [-0.96, 8.34, 17.02], [1.25, 11.03, 17.04], [-1.47, 6.69, 17.04], [-1.9, 3.96, 17.09], [0.82, 13.76, 17.09], [-3.2, 6.14, 18.5], [-0.48, 2.73, 18.5], [-3.2, 8.57, 18.5], [4.96, 9.15, 18.5], [-1.77, 4.9, 19.94], [0.92, 12.79, 20.14], [0.52, 15.52, 20.0], [3.24, 11.02, 19.91], [0.0, 17.16, 19.94], [2.71, 9.39, 19.96], [-0.2, 5.21, 20.64], [2.61, 12.5, 20.5], [-1.57, 8.41, 20.83], [1.15, 9.34, 20.88], [-0.29, 5.02, 22.48], [2.66, 12.62, 22.27], [-1.75, 8.14, 22.56], [1.0, 9.62, 22.64], [-2.0, 5.03, 23.37], [0.97, 12.76, 22.96], [-2.45, 6.64, 22.99], [0.33, 11.16, 23.1], [-0.16, 8.44, 23.26], [2.64, 9.39, 23.18], [-4.04, 6.97, 24.56], [1.79, 13.5, 24.32], [-3.58, 6.96, 49.39], [-1.51, 13.91, 48.74], [4.26, 8.23, 48.14], [1.45, 3.85, 47.43], [-3.98, 9.7, 46.86], [1.9, 6.94, 45.84], [0.79, 15.19, 45.46], [1.25, 3.62, 44.29], [-4.27, 9.43, 43.64], [-1.55, 13.86, 43.33], [3.97, 8.05, 42.62], [0.78, 6.33, 41.53], [-3.56, 6.93, 41.19], [-1.31, 14.07, 40.09], [4.21, 8.26, 39.38], [1.49, 3.83, 39.08], [-4.03, 9.64, 38.37], [1.88, 6.93, 37.27], [0.78, 15.19, 36.94], [1.25, 3.62, 35.84], [-4.27, 9.43, 35.13], [-1.55, 13.86, 34.83], [3.97, 8.05, 34.12], [0.78, 6.33, 33.02], [-3.56, 6.93, 32.68], [-1.31, 14.07, 31.59], [4.21, 8.26, 30.88], [1.49, 3.83, 30.57], [-3.98, 9.69, 29.93], [1.87, 6.85, 28.76], [0.72, 15.39, 28.57], [1.38, 3.75, 26.64], [-4.3, 9.44, 26.8], [-1.23, 13.86, 26.3], [3.86, 7.93, 25.61], [3.92, 10.97, 24.43], [-0.86, 2.52, 49.39], [1.21, 9.48, 48.74], [1.54, 12.66, 48.14], [-1.27, 8.28, 47.43], [-1.26, 5.26, 46.86], [-0.82, 11.37, 45.84], [3.51, 10.76, 45.46], [-1.47, 8.05, 44.29], [-1.55, 5.0, 43.64], [1.17, 9.43, 43.33], [1.25, 12.48, 42.62], [-1.94, 10.76, 41.53], [-0.84, 2.5, 41.19], [1.41, 9.64, 40.09], [1.49, 12.69, 39.38], [-1.23, 8.26, 39.08], [-1.31, 5.2, 38.37], [-0.84, 11.36, 37.27], [3.5, 10.76, 36.94], [-1.47, 8.05, 35.84], [-1.55, 5.0, 35.13], [1.17, 9.43, 34.83], [1.25, 12.48, 34.12], [-1.94, 10.76, 33.02], [-0.84, 2.5, 32.68], [1.41, 9.64, 31.59], [1.49, 12.69, 30.88], [-1.23, 8.26, 30.57], [-1.31, 5.2, 29.72], [-0.92, 11.38, 28.81], [3.79, 10.67, 28.53], [-1.47, 8.09, 27.4], [-1.33, 5.19, 26.45], [1.31, 9.46, 26.73], [1.48, 12.6, 26.33], [-1.47, 10.6, 24.7]], "relaxed_positions_A": [[-1.38, 15.4, 7.03], [3.19, 8.64, 6.61], [0.12, 13.93, 7.66], [-2.44, 13.34, 7.43], [2.23, 6.87, 8.3], [-0.46, 11.12, 7.5], [1.89, 8.49, 7.87], [-1.22, 9.63, 7.68], [1.7, 5.21, 8.29], [-0.99, 12.62, 8.09], [0.09, 8.49, 8.33], [-2.66, 9.74, 8.77], [1.53, 4.71, 9.98], [-1.19, 12.73, 9.93], [0.11, 8.08, 10.22], [-2.61, 9.66, 10.51], [-0.04, 13.76, 10.83], [-2.7, 12.71, 10.9], [-0.55, 15.41, 10.72], [-3.18, 11.1, 11.22], [1.69, 8.39, 10.91], [-0.98, 9.25, 10.94], [0.4, 1.71, 12.36], [3.12, 7.16, 12.36], [0.4, 4.14, 12.36], [-2.32, 13.58, 12.36], [-3.62, 9.33, 13.77], [4.54, 8.4, 13.77], [-1.33, 11.13, 13.82], [1.4, 6.6, 13.82], [-1.84, 12.77, 13.84], [0.88, 4.95, 13.84], [-2.01, 9.63, 14.36], [0.72, 8.1, 14.36], [2.04, 3.93, 14.73], [-0.68, 13.8, 14.73], [-2.11, 9.37, 16.13], [0.61, 8.36, 16.13], [1.93, 3.66, 16.5], [-0.79, 14.06, 16.5], [-3.68, 9.38, 17.02], [4.48, 8.34, 17.02], [1.25, 2.17, 17.04], [3.97, 6.69, 17.04], [-1.9, 12.83, 17.09], [0.82, 4.9, 17.09], [2.24, 6.14, 18.5], [-0.48, 11.59, 18.5], [2.24, 8.57, 18.5], [-0.48, 9.15, 18.5], [-1.77, 13.77, 19.88], [0.92, 3.96, 20.05], [0.5, 6.69, 20.01], [-2.25, 11.04, 19.91], [-0.01, 8.33, 19.97], [-2.77, 9.41, 19.98], [-0.2, 14.07, 20.61], [-2.85, 12.55, 20.52], [3.85, 8.3, 20.83], [-4.33, 9.3, 20.9], [-0.32, 13.89, 22.41], [-2.84, 12.79, 22.28], [3.69, 8.09, 22.58], [-4.47, 9.57, 22.68], [-2.03, 13.87, 23.58], [0.98, 3.87, 23.03], [2.98, 6.72, 23.4], [0.33, 2.28, 23.03], [-0.18, 17.24, 23.35], [-2.85, 9.29, 23.22], [0.82, 6.75, 24.5], [1.69, 4.58, 24.46], [-1.38, 6.54, 7.03], [-2.25, 8.64, 6.61], [0.12, 5.06, 7.66], [-2.44, 4.48, 7.43], [-3.21, 6.87, 8.3], [-0.46, 2.26, 7.5], [-3.56, 8.49, 7.87], [4.22, 9.63, 7.68], [1.7, 14.07, 8.29], [-0.99, 3.76, 8.09], [0.09, 17.35, 8.33], [2.78, 9.74, 8.77], [1.53, 13.57, 9.98], [-1.19, 3.86, 9.93], [0.11, 16.94, 10.22], [2.83, 9.66, 10.51], [-0.04, 4.89, 10.83], [2.74, 12.71, 10.9], [-0.55, 6.55, 10.72], [2.26, 11.1, 11.22], [-3.75, 8.39, 10.91], [4.46, 9.25, 10.94], [0.4, 10.57, 12.36], [-2.32, 7.16, 12.36], [0.4, 13.0, 12.36], [-2.32, 4.72, 12.36], [1.82, 9.33, 13.77], [-0.9, 8.4, 13.77], [-1.33, 2.26, 13.82], [-4.05, 6.6, 13.82], [-1.84, 3.91, 13.84], [0.88, 13.82, 13.84], [3.44, 9.63, 14.36], [-4.73, 8.1, 14.36], [2.04, 12.79, 14.73], [-0.68, 4.94, 14.73], [3.33, 9.37, 16.13], [-4.83, 8.36, 16.13], [1.93, 12.53, 16.5], [-0.79, 5.2, 16.5], [1.76, 9.38, 17.02], [-0.96, 8.34, 17.02], [1.25, 11.03, 17.04], [-1.47, 6.69, 17.04], [-1.9, 3.96, 17.09], [0.82, 13.76, 17.09], [-3.2, 6.14, 18.5], [-0.48, 2.73, 18.5], [-3.2, 8.57, 18.5], [4.96, 9.15, 18.5], [-1.77, 4.89, 19.9], [0.91, 12.8, 20.05], [0.51, 15.52, 19.96], [3.23, 11.01, 19.89], [-0.01, 17.16, 19.96], [2.7, 9.38, 19.98], [-0.2, 5.21, 20.6], [2.59, 12.5, 20.49], [-1.59, 8.39, 20.82], [1.13, 9.36, 20.87], [-0.3, 5.0, 22.43], [2.61, 12.65, 22.25], [-1.74, 8.12, 22.55], [1.01, 9.62, 22.65], [-2.0, 5.01, 23.36], [0.94, 12.77, 23.01], [-2.47, 6.62, 22.96], [0.34, 11.16, 23.11], [-0.15, 8.41, 23.21], [2.67, 9.4, 23.11], [-4.03, 6.93, 24.56], [1.82, 13.49, 24.35], [-3.56, 6.93, 49.39], [-1.49, 13.89, 48.74], [4.29, 8.21, 48.14], [1.47, 3.82, 47.43], [-3.96, 9.67, 46.86], [1.92, 6.91, 45.84], [0.81, 15.16, 45.46], [1.27, 3.59, 44.29], [-4.25, 9.4, 43.64], [-1.53, 13.84, 43.33], [3.99, 8.03, 42.62], [0.8, 6.3, 41.53], [-3.54, 6.9, 41.19], [-1.29, 14.04, 40.09], [4.23, 8.23, 39.38], [1.51, 3.8, 39.08], [-4.01, 9.61, 38.37], [1.9, 6.9, 37.27], [0.8, 15.16, 36.94], [1.27, 3.59, 35.84], [-4.25, 9.4, 35.13], [-1.53, 13.84, 34.83], [3.99, 8.03, 34.12], [0.8, 6.3, 33.02], [-3.54, 6.9, 32.68], [-1.29, 14.04, 31.59], [4.23, 8.23, 30.88], [1.51, 3.8, 30.57], [-3.96, 9.67, 29.94], [1.88, 6.83, 28.78], [0.77, 15.38, 28.61], [1.43, 3.72, 26.61], [-4.28, 9.42, 26.75], [-1.19, 13.84, 26.36], [3.89, 7.88, 25.59], [3.88, 10.93, 24.48], [-0.84, 2.5, 49.39], [1.23, 9.46, 48.74], [1.57, 12.64, 48.14], [-1.25, 8.25, 47.43], [-1.24, 5.24, 46.86], [-0.8, 11.34, 45.84], [3.53, 10.73, 45.46], [-1.45, 8.03, 44.29], [-1.53, 4.97, 43.64], [1.19, 9.4, 43.33], [1.27, 12.46, 42.62], [-1.92, 10.73, 41.53], [-0.82, 2.47, 41.19], [1.43, 9.61, 40.09], [1.51, 12.66, 39.38], [-1.21, 8.23, 39.08], [-1.29, 5.18, 38.37], [-0.82, 11.33, 37.27], [3.52, 10.73, 36.94], [-1.45, 8.02, 35.84], [-1.53, 4.97, 35.13], [1.19, 9.4, 34.83], [1.27, 12.46, 34.12], [-1.92, 10.73, 33.02], [-0.82, 2.47, 32.68], [1.43, 9.61, 31.59], [1.51, 12.66, 30.88], [-1.21, 8.23, 30.57], [-1.28, 5.16, 29.76], [-0.9, 11.35, 28.85], [3.81, 10.64, 28.54], [-1.43, 8.09, 27.41], [-1.26, 5.17, 26.45], [1.33, 9.45, 26.64], [1.51, 12.59, 26.37], [-1.43, 10.57, 24.7]], "largest_force_eV_per_A": 0.042}, "notes_on_the_results": {"warnings": ["CaAl₄O₇'s bare levels, and so the dipole, are those of its partly filled plane, and may be far from a real surface's. So may the line-up, where the crystals hardly bond.", "The joined cell has rearranged, moving an atom of Sr in SrCaSn by 4.8 Å, and another search could end elsewhere."]}, "run_times": ["structure search with the learned potential PET-MAD and D3 (216 atoms): 872 s on 16 vCPUs (AMD EPYC).", "r²SCAN+rVV10 potentials and edges of a bulk crystal in our DFT code, 2 runs (12 to 24 atoms): 5 to 11 s each on 16 vCPUs (AMD EPYC).", "HSE06 band edges of a bulk crystal in our DFT code, 2 runs (12 to 24 atoms): 12 to 14 s each on 16 vCPUs (AMD EPYC).", "r²SCAN+rVV10 relaxation of a slab in our DFT code, 3 runs (72 to 216 atoms): 100 to 896 s each on 16 vCPUs (Intel Xeon).", "r²SCAN+rVV10 single point of a slab in our DFT code, 3 runs (72 to 216 atoms): 45 to 500 s each on 16 vCPUs (Intel Xeon)."]}